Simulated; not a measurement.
{"property": "nucleation of a metal on a surface: a small cluster, flat against heaped", "metal": "Nb", "atoms": 5, "substrate": "monolayer MoTe₂", "series": ["Nb clusters on monolayer MoTe₂, by the number of atoms", "Clusters of 5 atoms on monolayer MoTe₂, by the metal", "Clusters of 5 Nb atoms, by the substrate"], "slab": "It's one free-standing layer. Its cell has 48 atoms.", "method": "Plane-wave PAW DFT, with a dipole correction, a 2×2 k-mesh and 0.03 eV of Gaussian smearing, from which the energies are extrapolated to none. r²SCAN+rVV10 (cutoff 450 eV) chose the structures. PBEsol (420 eV) and rev-vdW-DF2 (420 eV) relaxed those again wherever they give a value, with no wider search. Each of these has its own lattice constant. In the DFT code each final energy had a search for lower electronic states with collinear spins, which doesn't try every magnetic order. There is no spin–orbit, zero-point or thermal term, and no vibrations were calculated. The free atom is in each method's lowest state, which needn't be the real atom's.", "search": "The learned potentials PET-MAD-S v1.6.0 and PET-OMat-S v1.0.0 (with D3) and a third one relaxed 470 random, grown and altered starts, and any that split or came within 4.3 Å of its periodic image was dropped. r²SCAN+rVV10 at 450 eV on a 1×1 k-mesh shifted off Γ began to relax 21 of their low structures, and went on with 7, of which 3 had the full settings. A potential also chose some of the relaxations' steps, but every structure here ends on DFT's own forces (at most 0.06 eV/Å, or 0.08 in the other relaxed methods).", "definitions": "A cluster is heaped if an atom sits on top of others, or stands over 1.2 Å above one and clearly further from the slab, so an upright one counts. Any other is called flat, and can be tilted, puckered or even three-dimensional. Either may be a saddle. One under which a bond of the slab has parted counts apart, as reacted. Reactions, alloying and defects weren't searched for. But for their difference, the energies are of the lower of flat and heaped, and a positive binding is a gain.", "known_errors": "This method missed our own marks against measurements. In r²SCAN+rVV10, dimers' binding on metals had a median error of 47% (0.09 eV; always guessing the measured median gives 34%), too strong in 6 of 14, with the right sign in 10 of 11 changes over 0.1 eV. Lone atoms' binding, nearly all on metals, had a median error of 26% (0.53 eV; always guessing the measured median gives 15%), too strong in 21 of 26, with the right sign in 48 of 62 changes over 0.1 eV. Whether the flat cluster of six is the lower gave the observed wetting in 50 of 59 pairs, and wrongly said 'wets' in 9 and 'does not wet' in 0, while guessing that metals alone are wetted gets 50. No nitride, silica or passivated face was among these. A search of twice the effort from another seed, on 25 random pairs of this sort, ended over 0.1 eV lower for 8 of 129 structures and as much higher for 1 (by at most 1.2 eV, or 11% of that one's binding against free atoms). It found 6 forms that the first hadn't, and missed 3. With a denser mesh (and a metal one layer thicker) or a wider sheet, the binding per atom of 12 clusters of four against free atoms moved by at most 0.09 eV (2%). Heaped less flat moved by at most 0.11 eV (10% of its mean size), but for one case whose new search missed the lowest heap, by 2.0 eV.", "doubts": ["Some of these results are doubtful; see the notes after them."], "note": "Its flat form's atoms differ in height by 1.2 Å, so that form isn't a level layer.", "energies_eV": {"heaped less flat, for the whole cluster (positive if flat is lower)": {"r²SCAN+rVV10": -1.57, "PBEsol": -1.5, "rev-vdW-DF2": -1.44}, "binding per atom, against lone adatoms": {"r²SCAN+rVV10": 2.07}, "binding of the last atom, against a lone adatom": {"r²SCAN+rVV10": 3.26}, "energy per atom over the bulk metal": {"PBEsol": 2.52, "rev-vdW-DF2": 2.47}, "binding per atom, against free atoms": {"r²SCAN+rVV10": 4.22, "PBEsol": 5.19, "rev-vdW-DF2": 4.88}, "binding against two clusters, of 3 and 2 atoms": {"r²SCAN+rVV10": 4.5, "PBEsol": 4.57, "rev-vdW-DF2": 4.5}}, "agreement_on_the_sign": {"heaped less flat, for the whole cluster (positive if flat is lower)": "all 3 methods agree", "binding per atom, against lone adatoms": "all 3 methods agree"}, "structures_in_r²SCAN+rVV10": {"surface_cell_ang": [[14.16, 0.0], [7.08, 12.26]], "flat": {"shape": "three-dimensional", "raised_atoms": 0, "distances_between_neighbours_ang": [2.3, 2.34, 2.44, 2.47, 2.69, 2.74], "each_atom's_nearest_in_the_slab_ang": ["Te 2.92", "Te 2.84", "Te 2.79", "Te 2.88", "Te 2.69, Te 2.77, Te 2.79"], "heights_over_the_clean_slab's_highest_atom_but_H_ang": [2.94, 2.63, 2.73, 2.71, 1.74], "largest_move_of_a_slab_atom_but_H_ang": 0.18, "bader_charge_e": 1.26, "atoms'_Hirshfeld_moments_muB": [0.2, 0.1, 0.1, 0.0, 0.5], "moment_of_the_cell_muB": 1.0, "highest_filled_and_lowest_empty_level_on_the_mesh_from_the_vacuum_eV": [-3.81, -3.54], "binding_within_the_cluster_lifted_off_and_frozen_eV": 14.57, "binding_of_that_frozen_cluster_to_the_slab_eV": 4.94, "distance_to_its_periodic_image_ang": 9.7, "atoms_from_its_middle_ang": ["Nb 0.10 1.11 0.39", "Nb -2.21 0.89 0.08", "Nb -1.32 -1.23 0.18", "Nb 1.15 -1.35 0.16", "Nb 2.27 0.58 -0.81"], "nearest_slab_atoms_ang": ["Te 0.42 1.59 -2.47", "Te 2.32 -1.66 -2.45", "Te -1.25 -1.59 -2.59", "Te 4.22 1.54 -2.57", "Te -2.99 1.46 -2.59"]}, "heaped": {"shape": "three-dimensional", "raised_atoms": 1, "distances_between_neighbours_ang": [2.34, 2.53, 2.53, 2.59, 2.6, 2.78, 2.79, 3.01], "each_atom's_nearest_in_the_slab_ang": ["Te 2.76, Te 2.82, Te 2.88", "Te 2.74, Te 2.83, Te 2.91", "Te 2.83", "Te 3.04, Te 3.06", "Te 4.50"], "heights_over_the_clean_slab's_highest_atom_but_H_ang": [1.76, 1.78, 2.63, 2.56, 4.1], "largest_move_of_a_slab_atom_but_H_ang": 0.33, "bader_charge_e": 1.4, "atoms'_Hirshfeld_moments_muB": [-0.3, 0.3, 0.1, -0.1, 0.0], "moment_of_the_cell_muB": 1.0, "highest_filled_and_lowest_empty_level_on_the_mesh_from_the_vacuum_eV": [-3.83, -3.48], "binding_within_the_cluster_lifted_off_and_frozen_eV": 16.53, "binding_of_that_frozen_cluster_to_the_slab_eV": 4.56, "distance_to_its_periodic_image_ang": 11.0, "atoms_from_its_middle_ang": ["Nb -0.82 1.26 -0.81", "Nb 0.71 -1.33 -0.79", "Nb -1.65 -0.96 0.06", "Nb 1.64 0.96 -0.01", "Nb 0.12 0.07 1.54"], "nearest_slab_atoms_ang": ["Te -1.13 -0.72 -2.71", "Te 0.99 2.60 -2.51", "Te 2.83 -0.42 -2.43", "Te -2.73 2.58 -2.51", "Te 0.85 -3.64 -2.56"]}}, "lone_adatom": {"binding_against_the_free_atom_eV": {"r²SCAN+rVV10": 2.15}, "in_r²SCAN+rVV10": {"each_atom's_nearest_in_the_slab_ang": ["Te 2.69, Te 2.69, Te 2.69"], "heights_over_the_clean_slab's_highest_atom_but_H_ang": [1.58], "largest_move_of_a_slab_atom_but_H_ang": 0.19, "bader_charge_e": 0.7, "atoms'_Hirshfeld_moments_muB": [2.9], "moment_of_the_cell_muB": 5.0, "highest_filled_and_lowest_empty_level_on_the_mesh_from_the_vacuum_eV": [-3.96, -3.38]}}, "free_atom's_unpaired_electrons": {"r²SCAN+rVV10": 5.0, "PBEsol": 5.0, "rev-vdW-DF2": 5.0, "HSE06+D3(BJ)": 5.0}, "bulk_metal_cohesive_energy_eV": {"r²SCAN+rVV10": 6.76, "PBEsol": 7.7, "rev-vdW-DF2": 7.34}, "clean_slab_in_r²SCAN+rVV10": {"band_edges_from_the_vacuum_on_a_3x3_mesh_through_Gamma_eV": [-5.07, -3.9]}, "other_runs": "Those of the lone adatom, the clean slab and the other references are in this pair's record of two atoms, and each smaller cluster's in its own.", "notes_on_the_results": {"doubts": ["With 1 and 2 Nb a reacted structure lies lower in r²SCAN+rVV10, so the intact ones that the energies use are only metastable.", "The program questioned the state or energy of the flat cluster of 4 in HSE06+D3(BJ) (unconfirmed_state), the free atom in PBEsol (fractionally_occupied_shell) and the free atom in rev-vdW-DF2 (fractionally_occupied_shell)."]}, "run_times": ["relaxations with a learned potential, and not DFT, 5 runs (53 atoms): 1 to 19 s each on one shared H100.", "search for a cluster's structures on the learned potential PET-MAD-S v1.6.0 (53 atoms): 207 s on 8 vCPUs (Intel Xeon).", "search for a cluster's structures on the learned potential PET-OMat-S v1.0.0 (53 atoms): 139 s on 8 vCPUs (Intel Xeon).", "r²SCAN+rVV10 points of a first look at a cluster, in the DFT code, 11 runs (53 atoms): 17 to 26 s each on one H100.", "r²SCAN+rVV10 points of a first look at a cluster (first steps chosen on PET-MAD-S v1.6.0, corrected to them), in the DFT code, 3 runs (53 atoms): 26 to 32 s each on one H100.", "r²SCAN+rVV10 points of a first look at a cluster (first steps chosen on PET-OMat-S v1.0.0, corrected to them), in the DFT code, 7 runs (53 atoms): 24 to 36 s each on one H100.", "r²SCAN+rVV10 points that relax a cluster (first steps chosen on PET-OMat-S v1.0.0, corrected to them), in the DFT code, 4 runs (53 atoms): 24 to 37 s each on one H100.", "r²SCAN+rVV10 points that relax a cluster, in the DFT code, 2 runs (53 atoms): 19 to 26 s each on one H100.", "r²SCAN+rVV10 points that relax a cluster (first steps chosen on PET-MAD-S v1.6.0, corrected to them), in the DFT code (53 atoms): 38 s on one H100.", "r²SCAN+rVV10 points that relax a cluster, with the search for lower states (first steps chosen on PET-OMat-S v1.0.0, corrected to them), in the DFT code (53 atoms): 53 s on one H100.", "r²SCAN+rVV10 points that relax a cluster, with the search for lower states (first steps chosen on PET-MAD-S v1.6.0, corrected to them), in the DFT code (53 atoms): 50 s on one H100.", "r²SCAN+rVV10 points that relax a cluster, with the search for lower states, in the DFT code (53 atoms): 43 s on one H100.", "PBEsol points that relax a cluster, with the search for lower states (first steps chosen on PET-OMat-S v1.0.0, corrected to them), in the DFT code (53 atoms): 33 s on one H100.", "rev-vdW-DF2 points that relax a cluster, with the search for lower states (first steps chosen on PET-OMat-S v1.0.0, corrected to them), in the DFT code (53 atoms): 45 s on one H100.", "r²SCAN+rVV10 single points of a cluster lifted off its slab, with the search for lower states, in the DFT code, 2 runs (5 atoms): 12 to 20 s each on one H100.", "PBEsol points that relax a cluster, with the search for lower states (first steps chosen on PET-MAD-S v1.6.0, corrected to them), in the DFT code (53 atoms): 40 s on one H100.", "rev-vdW-DF2 points that relax a cluster, with the search for lower states (first steps chosen on PET-MAD-S v1.6.0, corrected to them), in the DFT code (53 atoms): 32 s on one H100."]}